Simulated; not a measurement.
{"material": "amorphous Sb₂₂Se₇₈", "family": "chalcogenide glasses", "design": {"Ge": 0, "As": 0, "Sb": 22, "Si": 0, "Ga": 0, "chalcogens": {"Se": 100}}, "nominal_atomic_percent": {"Sb": 22, "Se": 78.0}, "method": "One small cell of this glass. Two learned potentials were used, both NEPs fitted to r²SCAN-D3. The second is the first, fitted further with 1,739 structures of Sb with S, Se or Te. The second quenched this cell from the melt, at the density of its own larger glasses. The first's quench, which is also among the runs, only gave the glass's own record its density. r²SCAN-D3 in the DFT code relaxed the atoms without spin, with the volume held, and HSE06 was run on the result. A gap lies between a cell's highest filled and lowest empty levels at Γ. The gap without tail states leaves about four orbitals per hundred atoms out of each band. The formation energy is from the elements' crystals, with no correction. The quench is many orders of magnitude faster than any real melt's, and the glass has no hydrogen or pores, so a deposited film may be denser or lighter. This composition may crystallise or unmix when it is really melted. The potentials' structures are approximate, which can leave the gaps a little too narrow, and the second's haven't been compared with measurements. No glass with Sb and without Ge was compared with measurements.", "check_against_measurements": "None of these values has been checked against measurements.", "atoms_in_the_cell": {"Sb": 18, "Se": 64}, "shows_crystalline_order": false, "formation_energy_ev_per_atom": -0.044, "r2scan_gap_ev": null, "r2scan_gap_without_tail_states_ev": 1.412, "hse06_gap_ev": null, "hse06_gap_without_tail_states_ev": 1.904, "relaxation": {"converged": true, "largest_force_left_ev_per_angstrom": 0.024}, "structure_from_the_learned_potential": {"cubic_cell_side_angstrom": 13.698, "positions_angstrom": {"Sb": [[4.745, 3.456, 1.674], [2.022, 3.803, 4.668], [8.19, 2.713, 11.914], [3.59, 1.327, 12.051], [1.254, 13.338, 9.136], [2.758, 5.9, 12.81], [12.239, 10.979, 9.61], [3.927, 12.781, 5.426], [11.57, 8.098, 6.856], [2.306, 13.457, 1.697], [3.289, 7.38, 4.75], [13.586, 4.528, 1.258], [1.826, 4.082, 9.401], [13.504, 7.493, 10.213], [5.913, 2.219, 6.342], [6.143, 10.07, 11.239], [10.585, 5.18, 12.644], [11.739, 4.445, 5.491]], "Se": [[1.22, 13.4, 5.222], [2.561, 2.739, 0.339], [2.265, 10.967, 2.605], [6.483, 9.776, 5.963], [8.771, 7.713, 1.648], [3.901, 2.141, 3.801], [6.574, 11.879, 4.987], [0.881, 11.305, 10.741], [5.145, 6.629, 0.086], [0.053, 2.818, 3.233], [10.405, 11.54, 5.414], [5.144, 10.208, 7.827], [0.771, 11.251, 4.392], [3.075, 10.713, 6.842], [8.019, 4.954, 13.224], [1.173, 1.581, 10.924], [9.036, 9.165, 13.479], [6.015, 1.342, 0.657], [5.149, 8.466, 3.27], [12.055, 6.394, 2.365], [11.194, 6.927, 9.144], [8.81, 12.829, 8.444], [0.616, 8.433, 0.181], [11.48, 3.256, 0.442], [0.114, 5.066, 11.194], [12.39, 8.393, 12.533], [3.022, 12.652, 13.04], [11.31, 13.597, 4.683], [8.983, 10.462, 8.297], [13.541, 8.178, 2.414], [5.255, 5.972, 5.747], [2.708, 8.187, 11.446], [6.55, 3.153, 9.904], [13.378, 6.353, 6.086], [10.826, 10.123, 3.582], [6.645, 0.278, 2.687], [8.26, 13.151, 10.71], [10.241, 3.612, 10.598], [4.478, 0.448, 7.562], [0.491, 2.278, 7.036], [7.867, 2.343, 8.14], [12.156, 3.172, 7.756], [8.612, 9.277, 3.352], [7.644, 3.87, 3.484], [4.146, 8.502, 1.159], [13.389, 9.827, 7.553], [7.054, 10.369, 13.674], [2.638, 5.667, 2.875], [9.568, 2.545, 3.315], [9.772, 0.338, 0.598], [9.557, 1.345, 5.348], [10.732, 12.396, 12.914], [13.42, 0.056, 1.283], [8.476, 12.688, 2.046], [2.056, 6.65, 8.184], [4.439, 4.268, 7.171], [3.806, 7.504, 9.474], [5.984, 12.641, 10.753], [3.9, 4.45, 10.982], [12.398, 13.403, 8.717], [8.576, 9.513, 10.408], [8.531, 5.894, 4.292], [12.6, 11.717, 0.474], [9.454, 5.439, 6.421]]}}, "structure_relaxed_by_dft": {"cubic_cell_side_angstrom": 13.698, "positions_angstrom": {"Sb": [[4.504, 3.331, 1.989], [1.908, 3.735, 5.002], [8.187, 2.087, 11.905], [3.488, 1.108, 12.293], [0.998, 13.42, 9.369], [2.917, 5.86, 12.78], [11.986, 11.15, 9.564], [3.441, 12.748, 6.52], [11.338, 8.23, 6.802], [2.594, 12.924, 1.843], [3.572, 7.137, 4.499], [13.553, 4.625, 1.324], [1.832, 4.059, 9.469], [13.559, 7.508, 9.94], [6.036, 2.062, 6.317], [6.284, 9.939, 11.505], [10.741, 4.596, 12.264], [11.672, 4.791, 5.196]], "Se": [[1.14, 12.825, 5.033], [2.479, 2.615, 0.485], [2.078, 10.385, 2.324], [5.631, 9.734, 5.725], [8.815, 8.396, 1.843], [3.494, 1.894, 4.015], [5.258, 11.911, 4.815], [0.458, 11.401, 10.913], [5.425, 6.329, 13.507], [13.536, 3.105, 3.452], [10.882, 12.085, 5.582], [5.618, 10.393, 7.978], [1.037, 10.611, 4.463], [3.249, 10.707, 8.08], [8.369, 4.255, 13.351], [1.067, 1.526, 11.263], [9.251, 9.918, 0.127], [5.807, 1.171, 0.661], [5.539, 8.094, 3.036], [11.495, 6.169, 1.75], [11.307, 6.679, 8.917], [8.633, 12.66, 8.145], [0.207, 8.307, 13.558], [12.12, 2.926, 0.021], [0.173, 5.134, 11.166], [12.141, 8.528, 11.982], [2.956, 12.339, 13.063], [11.505, 0.497, 4.71], [8.624, 10.114, 8.197], [12.782, 8.143, 1.895], [5.479, 5.883, 5.832], [2.719, 8.159, 11.382], [6.601, 2.896, 9.859], [13.102, 6.99, 5.349], [11.031, 10.405, 3.971], [6.726, 0.41, 2.716], [8.111, 12.973, 10.354], [10.375, 2.611, 10.617], [4.527, 0.849, 8.076], [0.63, 2.009, 6.637], [7.994, 2.415, 8.017], [12.875, 3.737, 7.383], [8.748, 9.669, 3.809], [7.52, 4.254, 3.701], [4.632, 8.271, 0.901], [13.246, 9.848, 7.65], [7.308, 11.184, 13.54], [2.746, 5.505, 2.699], [9.302, 3.052, 2.758], [10.085, 0.687, 1.011], [9.793, 2.044, 4.948], [11.229, 12.994, 13.171], [0.082, 13.68, 1.838], [8.621, 12.871, 2.236], [2.088, 6.411, 8.061], [4.513, 4.089, 7.049], [3.682, 7.625, 9.312], [5.837, 12.369, 10.574], [3.969, 4.446, 10.918], [12.217, 13.621, 8.722], [8.703, 9.563, 10.443], [8.565, 6.242, 4.452], [12.742, 11.836, 0.828], [9.463, 5.69, 6.548]]}}, "notes_on_the_results": {"why_null": "Values of r2scan_gap_ev and hse06_gap_ev that aren't known to be sound are left out."}, "run_times": ["the first learned potential's quench at 0.5 K/ps in LAMMPS, 4 melts to a run, 4 runs (400 atoms): 4,242 to 4,495 s each on 4 vCPUs (Intel Xeon).", "the second learned potential's quench at 0.5 K/ps in LAMMPS, 16 melts to a run: 5,862 s on 16 vCPUs (AMD EPYC).", "the second learned potential's quench of small cells in LAMMPS, 6 cells to a run: 84 s on 8 vCPUs (Intel Xeon).", "r²SCAN-D3 relaxation of the atoms in the DFT code, 6 cells to a run: 443 s on 16 vCPUs (Intel Xeon).", "HSE06 single point, 6 cells to a run: 207 s on 16 vCPUs (Intel Xeon).", "r²SCAN-D3 single point, 6 cells to a run: 95 s on 16 vCPUs (Intel Xeon)."]}